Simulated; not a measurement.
{"property": "energy of a planar fault in a random alloy", "host": "Al", "host_structure": "fcc", "alloy": "Al(1−x)Mg(x) at x = 0.167", "fault": "midpoint of the slip by 1/6[1 1 -2] on (1 1 1)", "series": ["The midpoint of the slip by 1/6[1 1 -2] on (1 1 1) in fcc Al(1−x)Mg(x)"], "definition": "The energy is the excess over the same cell before it slips, for each unit of area. The midpoint lies at or near the top of the slip's barrier. It's the mean over six planes, each slipped in turn, with no atoms changing places, and so with no segregation. The alloy is taken as random, in the host's structure, and needn't be stable so.", "method": "r²SCAN, with plane waves and PAW, in a leaning periodic cell of 72 atoms with no vacuum, and one fault in its 14 Å. The cell is a special quasirandom one of our own making, with as many guests in each plane, annealed so that their pairs, and the changes in those on slipping, are near a random alloy's. Its volume and atoms were relaxed. After each slip the atoms and the cell's height relaxed again, with each atomic plane's centre held sideways. The plane waves faded out smoothly about a cutoff of 300 eV, with Gaussian smearing of 0.2 eV, and energies are taken to zero width. It was relaxed on 4×4×3 k-points, and its energy is on 9×9×6. The DFT code's search for lower electronic states ran on each final structure, on the coarser mesh, and included magnetic ones. PBEsol and RPBE repeated every slip as single points on r²SCAN's structures, at 300 and 300 eV. The structures were scaled by 1.005 for PBEsol and 1.018 for RPBE, which brings the pure host to that functional's own volume. There is no spin–orbit coupling, and no vibration or temperature. r²SCAN took 3 such cells, from different seeds, and the energy is their mean. The other methods took the first alone, and add r²SCAN's change from that to the mean. The details below are the first's.", "known_errors": "The energy of slip hasn't been checked against measurements. Denser k-meshes moved three metallic alloys' energies by about 2 mJ/m² or less, which is up to a third of a small one. Six pure metals in this short cell were within 3 mJ/m² of their own records, which is 16% for Ag. Dilute cells from different seeds can be alike, and then understate the error. ", "fault_energy_mJ_per_m2": {"r2SCAN": 158, "PBEsol": 131, "RPBE": 117}, "agreement": "The methods agree on the sign. They span 41, or 30% of their mean size.", "by_cell_r2SCAN_mJ_per_m2": [155, 159, 160], "by_slip_mJ_per_m2": {"r2SCAN": [153, 152, 151, 149, 163, 164], "PBEsol": [126, 126, 123, 122, 135, 135], "RPBE": [112, 112, 109, 107, 121, 121]}, "standard_deviation_of_single_slips_r2SCAN_mJ_per_m2": 6.6, "at_the_fault_r2SCAN": {"on_the_coarser_mesh_mJ_per_m2": 152, "expansion_along_the_normal_ang": 0.09, "bonds_across_a_plane": {"Al–Al": {"count": 18.0, "mean_ang": 2.854}, "Al–Mg": {"count": 9.7, "mean_ang": 2.999}, "Mg–Mg": {"count": 0.8, "mean_ang": 2.961}}}, "before_the_slip_r2SCAN": {"a_ang": 4.072, "a_over_the_host's": 1.0194, "bonds_in_the_cell": {"Al–Al": {"count": 300.0, "mean_ang": 2.867}, "Al–Mg": {"count": 120.0, "mean_ang": 2.907}, "Mg–Mg": {"count": 12.0, "mean_ang": 2.934}}, "mean_bader_charges_e": {"Al": -0.3, "Mg": 1.51}, "cell_ang": [[8.639, -4.987, 0.0], [0.0, 9.975, 0.0], [0.0, 0.0, 14.107]], "atoms_ang": ["Al 1.438 0.817 1.175", "Al 2.804 3.274 1.181", "Al 4.293 0.818 1.194", "Mg 5.764 3.321 1.164", "Al 7.201 0.825 1.203", "Al 0.028 8.316 1.173", "Al 1.394 5.837 1.222", "Al 2.861 -1.622 1.176", "Mg 4.300 5.869 1.144", "Al 5.780 -1.607 1.140", "Al 7.265 -4.142 1.137", "Al -0.012 3.311 1.192", "Al 2.871 1.627 3.531", "Mg 4.286 4.129 3.583", "Al 5.761 1.621 3.547", "Al 7.262 4.127 3.539", "Al -0.020 6.653 3.517", "Al 1.452 -0.829 3.519", "Al 2.795 6.674 3.523", "Al 4.305 -0.807 3.506", "Mg 5.798 -3.321 3.496", "Al 7.211 -0.790 3.517", "Al 0.056 1.646 3.506", "Al 1.391 4.148 3.537", "Al 0.023 -0.009 5.852", "Al 1.481 2.498 5.879", "Al 2.862 0.020 5.873", "Al 4.318 2.463 5.904", "Al 5.750 0.022 5.856", "Al 7.182 2.472 5.854", "Al 0.004 5.015 5.851", "Al 1.403 7.496 5.835", "Al 2.858 4.947 5.891", "Mg 4.278 -2.515 5.894", "Al 5.793 4.919 5.948", "Mg 7.244 -2.485 5.897", "Al 1.440 0.853 8.225", "Al 2.892 3.294 8.233", "Al 4.301 0.841 8.185", "Al 5.723 3.332 8.218", "Al 7.164 0.786 8.183", "Mg -0.039 8.323 8.235", "Mg 1.462 5.806 8.214", "Al 2.887 -1.624 8.233", "Al 4.352 5.811 8.263", "Al 5.772 -1.659 8.259", "Al 7.186 -4.135 8.263", "Al 0.015 3.300 8.250", "Al 2.852 1.686 10.576", "Al 4.315 4.174 10.542", "Mg 5.804 1.685 10.573", "Al 7.208 4.207 10.598", "Al 0.043 6.665 10.619", "Al 1.429 -0.811 10.605", "Al 2.883 6.655 10.578", "Mg 4.317 -0.825 10.588", "Al 5.771 -3.335 10.586", "Al 7.236 -0.877 10.555", "Al 0.003 1.649 10.584", "Al 1.445 4.115 10.556", "Al 0.006 0.010 12.936", "Al 1.419 2.447 12.925", "Al 2.859 0.011 12.951", "Al 4.299 2.452 12.922", "Al 5.736 0.009 12.984", "Al 7.233 2.533 12.941", "Mg -0.029 4.983 12.936", "Al 1.466 7.536 12.952", "Mg 2.892 4.969 12.913", "Al 4.338 -2.462 12.920", "Al 5.807 4.995 12.871", "Al 7.189 -2.515 12.915"]}, "run_times": ["r²SCAN relaxation of the perfect crystal, in the DFT code (1 atoms): 9 s on 8 vCPUs (AMD EPYC).", "r²SCAN relaxation and single point of the perfect alloy, in the DFT code, 3 runs (72 atoms): 326 to 411 s each on 16 vCPUs (AMD EPYC).", "r²SCAN relaxation and single point of the alloy, slipped on one plane, in the DFT code, 18 runs (72 atoms): 206 to 391 s each on 16 vCPUs (AMD EPYC).", "PBEsol search for the perfect crystal's volume, in the DFT code (1 atoms): 4 s on 8 vCPUs (AMD EPYC).", "PBEsol single points on r²SCAN's structures, in the DFT code, 7 runs (72 atoms): 110 to 127 s each on 16 vCPUs (AMD EPYC).", "RPBE search for the perfect crystal's volume, in the DFT code (1 atoms): 5 s on 8 vCPUs (AMD EPYC).", "RPBE single points on r²SCAN's structures, in the DFT code, 7 runs (72 atoms): 117 to 145 s each on 16 vCPUs (AMD EPYC)."]}